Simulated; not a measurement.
{"reaction": "MoO2F2 + AlH(CH3)2 → MoH(O)2F + Al(CH3)2F", "what": "Exchange of ligands in the gas: F on Mo changes places with H on the Al of AlH(CH3)2.", "about": "One reaction of two uncharged molecules in the gas. The first is a precursor for atomic layer or chemical vapour deposition, a fragment of one or the product of its earlier exchanges, and the other a co-reactant, etchant, by-product or radical that it may meet. Such reactions run where doses overlap, and are only analogues of those on a surface. The reaction was listed by rule, so the same pair may react faster in another way, and its molecules may never have been made. Each is taken as a monomer, though some, such as BH3 and many of Al's, dimerise. Formulas show which atoms are joined, and no multiple bonds.", "method": {"program": "PySCF 2.15.1, in Gaussian basis sets with density fitting. Elements beyond Kr have scalar-relativistic core potentials, and lighter ones no relativity.", "search": "The learned potential OrbMol-v2 searched each molecule's shapes, conformers and spins. It sought the path from random guesses with the bonds half made, and by drawing the free molecules together, and followed each saddle down on both sides. Isomers of one complex are taken to interconvert freely.", "structures": "The lowest few forms of each molecule and the lowest path's saddles were relaxed in ωB97X-D3(BJ), in def2-TZVP with def2-SVP on C and H. So were that path's intermediates, and the reactants' complex and the deepest one where the potential binds them by over 34 kJ/mol, in one whole spin. That functional also gave the harmonic vibrations (by finite differences), the dipoles, the Mayer bond orders and the Hirshfeld charges, whose free atoms are spherical, spin-restricted Hartree–Fock ones.", "energies": "Single points on those structures in def2-TZVPD, with no counterpoise correction. ωB97M-V is the main method, and each molecule has the spin that is lowest in it. Open shells are unrestricted, and so is a singlet saddle, pair's complex or molecule with a partly filled d shell, where ωB97X-D3(BJ) finds that lower. Those states were tested for stability only in that functional, from which the others start. The d⁰ molecules of Cr, Ru and Os were tested too, unless a doubt says otherwise, but are taken as open shells only where all four functionals prefer that by 8 kJ/mol or more, since exact exchange favours it. Other singlet molecules are restricted and untested. r²SCAN has no exact exchange, and usually puts barriers too low. Spin–orbit coupling is left out, but for the levels of free O, OH and halogen atoms, which are from separate first-order PBE0 runs in our DFT code.", "CCSD(T)": "On restricted Hartree–Fock orbitals with a frozen core, in def2-TZVPP, plus MP2's change on going to def2-QZVPP. It isn't extrapolated to a complete basis. Transition metals' outer s and p shells, and the d shells of Ga to Br and In to I, are correlated in these valence bases with no counterpoise correction, which overbinds their saddles and complexes (by up to 26 kJ/mol, or 39%, in a few tests in MP2).", "thermal_terms": "Ideal gases at 1 bar, of rigid rotors with unscaled harmonic vibrations, each in one conformer. The entropy of modes under about 100 cm⁻¹ is damped by Grimme's formula. All the methods share these terms.", "rates": "Transition-state theory from the free reactants over each saddle, with Eckart's tunnelling. That is in series with their meeting, as hard spheres 5 Å across, and with the products' parting, by detailed balance with such a meeting (or for a single product, with its falling apart at kT/h). They're forward rates, in the limit of high pressure, with any complex in a steady state. An error of 10 kJ/mol changes one eightfold at 300 °C. The shared entropies' error can be tenfold too, and isn't in the spread."}, "known_errors": ["Against measurements on small molecules, ωB97M-V missed three of our five marks. Its reaction enthalpies are off by 7 kJ/mol on average (8%) in 27 cases with no transition metal, which passed, and by 20 (24%) in 14 with one, which missed. Its 16 rates of abstraction are off threefold on average, which passed. Its 12 other rates are off twentyfold, and their changes between like cases by 106%, which missed. The worst are its only two of transition metals: Ti(NMe2)4 with NH3 is ten million times too slow, for no known reason, and Fe(CO)4 with H2, which changes spin, 20,000 times too fast. Its 20 activation energies are off by 7 kJ/mol (42%), which missed. In that order CCSD(T), which lacks that Ti case, is off by 6%, 16%, elevenfold, eightfold and 21%. Four more cases have no calculated rate. Nearly all the rates are of silanes and germanes, and none is of Mo, W, Ru, Rh or Ir, nor of an exchange between centres, a silylation, an addition to an oxo or a transfer of O.", "In 47 random cases with a rate, most of them small, a separate search from other random starts gave one over ten times higher in 1 (2%), by 300,000 times, and over ten times lower in 2.", "DFT refines only the potential's lowest saddle for a stage, unless that fails. "], "molecules": {"MoO2F2": {"spin": "singlet", "reacting_bonds": ["Mo–F 1.84 Å, order 0.82"], "charges_e": ["Mo +1.10"], "dipole_D": 0.82, "symmetry_number": 2}, "AlH(CH3)2": {"spin": "singlet", "reacting_bonds": ["Al–H 1.59 Å, order 0.94"], "charges_e": ["Al +0.55"], "dipole_D": 0.75, "symmetry_number": 2}, "MoH(O)2F": {"spin": "singlet", "reacting_bonds": ["Mo–H 1.70 Å, order 0.93"], "charges_e": ["Mo +0.97"], "dipole_D": 1.45, "symmetry_number": 1}, "Al(CH3)2F": {"spin": "singlet", "reacting_bonds": ["Al–F 1.67 Å, order 1.06"], "charges_e": ["Al +0.65"], "dipole_D": 1.97, "symmetry_number": 2}}, "reaction_enthalpy_at_298_K_kJ_mol": {"ωB97M-V": -74.6, "PW6B95-D3(BJ)": -70.7, "PBE0-D3(BJ)": -66.3, "r²SCAN-D4": -58.8, "CCSD(T)": -78.7, "range": "19.9 kJ/mol, 29% of their mean size", "signs": "agree"}, "of_which_zero_point_kJ_mol": 2.4, "reaction_entropy_at_298_K_J_mol_K": 10.4, "ωB97M-V_reaction_free_energy_at_1_bar_kJ_mol": {"100 °C": -78.5, "200 °C": -79.4, "300 °C": -80.3, "400 °C": -81.2}, "paths": [{"whole_spin": "singlet", "tries": 64, "path": "The lowest found. A lower one may exist.", "stages": [{"no_barrier": "On the potential the free reactants can fall together into an intermediate with both the old and the new bonds with no barrier. ωB97X-D3(BJ) single points at 20 places on that approach, from +2 to -144 kJ/mol over those molecules in their lowest spins, show none over 4 kJ/mol, though one between two of them wouldn't show, and that functional and basis tend to bind more than ωB97M-V does."}, {"imaginary_mode_cm-1": "115i", "enthalpy_over_the_free_reactants_at_298_K_kJ_mol": {"ωB97M-V": -119.5, "PW6B95-D3(BJ)": -118.0, "PBE0-D3(BJ)": -110.6, "r²SCAN-D4": -108.8, "CCSD(T)": -122.9, "range": "14.1 kJ/mol, 12% of their mean size", "signs": "agree"}, "of_which_zero_point_kJ_mol": 7.9, "entropy_at_298_K_J_mol_K": -173.5, "parting": ["Mo–F 2.32 Å, order 0.20", "Al–H 2.54 Å, order 0.04"], "forming": ["Mo–H 1.72 Å, order 0.91", "Al–F 1.73 Å, order 0.78"], "charge_on_the_first_reactants_atoms_e": -0.21, "structure_Å": "Mo 0.00 0.00 0.00; F 2.10 -0.75 -0.66; F -0.04 0.24 -1.84; O -1.59 0.04 0.49; O 0.81 1.12 0.93; Al 2.88 -1.03 0.85; C 3.99 0.42 1.47; H 4.53 0.89 0.63; H 4.73 0.09 2.21; H 3.37 1.21 1.94; C 2.79 -2.86 1.48; H 2.33 -2.90 2.49; H 2.21 -3.51 0.82; H 3.81 -3.29 1.58; H 0.38 -1.44 0.85"}], "lowest_complexes_found": [{"what": "the products' complex", "enthalpy_over_the_free_reactants_at_298_K_kJ_mol": {"ωB97M-V": -181.7, "PW6B95-D3(BJ)": -179.4, "PBE0-D3(BJ)": -171.7, "r²SCAN-D4": -174.9, "range": "10.0 kJ/mol, 6% of their mean size", "signs": "agree"}, "entropy_at_298_K_J_mol_K": -174.1, "parting": ["Mo–F 2.22 Å, order 0.29", "Al–H 3.51 Å, order 0.00"], "forming": ["Mo–H 1.69 Å, order 0.96", "Al–F 1.80 Å, order 0.62"], "other_bonds_between_the_two": ["O–Al 1.94 Å, order 0.51"], "charge_on_the_first_reactants_atoms_e": -0.07}, {"what": "an intermediate with both the old and the new bonds", "enthalpy_over_the_free_reactants_at_298_K_kJ_mol": {"ωB97M-V": -137.7, "PW6B95-D3(BJ)": -142.0, "PBE0-D3(BJ)": -138.4, "r²SCAN-D4": -140.0, "range": "4.3 kJ/mol, 3% of their mean size", "signs": "agree"}, "entropy_at_298_K_J_mol_K": -168.7, "parting": ["Mo–F 2.12 Å, order 0.31", "Al–H 1.78 Å, order 0.32"], "forming": ["Mo–H 1.81 Å, order 0.59", "Al–F 1.80 Å, order 0.61"], "other_bonds_between_the_two": ["Mo–Al 2.96 Å, order 0.18"], "charge_on_the_first_reactants_atoms_e": -0.1}, {"what": "the reactants' complex", "enthalpy_over_the_free_reactants_at_298_K_kJ_mol": {"ωB97M-V": -132.4, "PW6B95-D3(BJ)": -136.6, "PBE0-D3(BJ)": -137.0, "r²SCAN-D4": -141.2, "range": "8.8 kJ/mol, 6% of their mean size", "signs": "agree"}, "entropy_at_298_K_J_mol_K": -171.7, "parting": ["Mo–F 1.86 Å, order 0.84", "Al–H 1.84 Å, order 0.28"], "forming": ["Mo–H 1.81 Å, order 0.66", "Al–F 3.81 Å, order 0.00"], "other_bonds_between_the_two": ["Mo–Al 2.82 Å, order 0.22", "O–Al 1.83 Å, order 0.68"], "charge_on_the_first_reactants_atoms_e": -0.1}]}], "rates": {"°C": [100, 200, 300, 400], "log10_rate_constant_cm3_per_molecule_and_s": {"ωB97M-V": [-9.5, -9.4, -9.4, -9.3], "PW6B95-D3(BJ)": [-9.5, -9.4, -9.4, -9.3], "PBE0-D3(BJ)": [-9.5, -9.4, -9.4, -9.3], "r²SCAN-D4": [-9.5, -9.4, -9.4, -9.3], "CCSD(T)": [-9.5, -9.4, -9.4, -9.3], "range": [0.0, 0.0, 0.0, 0.0]}, "ωB97M-V_log10_chance_per_collision": [0.0, 0.0, 0.0, 0.0], "ωB97M-V_limited_at_300_°C_by": "the reactants' meeting, so this is only a ceiling, and the need to line up can make the real rate far lower", "ωB97M-V_tunnelling_factor_at_the_highest_saddle": [1.0, 1.0, 1.0, 1.0]}, "doubts": ["Some of these results are doubtful; see the notes after them."], "notes_on_the_results": {"doubts": ["Its highest saddle lies below the free reactants in electronic energy, where transition-state theory overstates the rate."]}, "run_times": ["search over shapes, conformers and spins, with the learned potential OrbMol-v2, 4 runs (5 to 10 atoms): 14 to 19 s each on 4 vCPUs (AMD EPYC).", "ωB97X-D3(BJ) relaxations and vibrations, and single points in four functionals, in PySCF (5 atoms): 117 s on 8 vCPUs (AMD EPYC).", "ωB97X-D3(BJ) relaxations and vibrations, and single points in four functionals, in PySCF, 3 runs (5 to 10 atoms): 106 to 129 s each on 4 vCPUs (AMD EPYC).", "search for a reaction's path, with the learned potential OrbMol-v2 (15 atoms): 249 s on 16 vCPUs (Intel Xeon).", "ωB97X-D3(BJ) single points along a path, in PySCF (15 atoms): 418 s on 8 vCPUs (AMD EPYC).", "ωB97X-D3(BJ) saddle search and vibrations, and single points in four functionals, in PySCF (15 atoms): 1,118 s on 8 vCPUs (Intel Xeon).", "ωB97X-D3(BJ) relaxation of a complex, its vibrations, and single points in four functionals, in PySCF, 3 runs (15 atoms): 1,313 to 1,423 s each on 8 vCPUs (AMD EPYC, Intel Xeon).", "CCSD(T) in a triple-zeta basis, and MP2 in that and a quadruple-zeta one, in PySCF (15 atoms): 2,849 s on 32 vCPUs (AMD EPYC).", "CCSD(T) in a triple-zeta basis, and MP2 in that and a quadruple-zeta one, in PySCF, 3 runs (5 to 10 atoms): 140 to 209 s each on 8 vCPUs (AMD EPYC, Intel Xeon).", "CCSD(T) in a triple-zeta basis, and MP2 in that and a quadruple-zeta one, in PySCF (10 atoms): 158 s on 4 vCPUs (AMD EPYC)."]}